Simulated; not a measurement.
{"formula": "Fr4Pa3O10", "space_group": "I4/mmm", "property": "orbital make-up of the electronic states", "method": {"name": "r²SCAN, with Löwdin's projections of the states", "program": "our DFT code", "known_error": "In our tests on 61 crystals, our DFT code and VASP agreed within 0.05 eV on a centre and 1 point on a share nine times in ten, but another choice of orbitals often changes a share by 10 to 60% of itself, and typically moves a centre by 0.1 eV, or by 0.3 for an early metal's d and 0.7 for a metal's p."}, "notes": ["Our DFT code projects the states on free atoms' orbitals, made orthogonal by Löwdin's method, and our own script averages over energy, so counts and shares are approximate.", "A shell's centre is the mean energy of the middle 80% of its filled states, over all its element's atoms, and its marks are the means around their 10% and 90% points. Its count includes its share of the bonds, so a formally empty shell has one too.", "What a shell has below the lowest energy that is counted, as in the 2s bands of N, O and F, is left out, so its count can be short.", "Energies are from the Fermi level, and states are counted down to −12 eV. A shell may have gaps between its marks, so its centre is a mean and needn't be a level. Weight in a distant band can pull a mark far out, and the centre too.", "In reality the 5f states of Pa are much changed by spin–orbit coupling and by correlation, which are left out, so their figures are only a rough guide.", "Densities of states are of both spins, and are converged to about 5%, except beside narrow peaks and in dips. Those at the Fermi level are averaged over about 0.1 eV, so beside a steep edge they take in its tail.", "The empty d shell of Fr isn't projected on, though those of Ca, Sr and Ba are. So the other atoms' figures take in part of that weight, and can read up to about a fifth higher than they would beside one of those three.", "The rest of the states lies in shells that aren't named, such as most elements' outer s, or in no orbital, as between the atoms. Most metals' empty p shells aren't projected on, so their neighbours' counts and shares take in part of that weight.", "The d shell of Pa is wide enough to take in part of the neighbours' states, so its weight in the filled states and at the Fermi level can be too high.", "The remaining notes are on the crystal's structure and ground state.", "Nearly all the compounds of Fr from which the hull is built are copies of like elements' compounds, so a missing competing phase is likelier than usual.", "Few compounds of Pa have been made, so a missing competing phase is likelier than usual."], "caution": "The crystal's structure or ground state is in some doubt; see the notes after the results.", "values": {"filled_shells": {"Pa 6d": {"electrons_per_atom": 1.7, "centre_eV": -2.71, "lower_mark_eV": -5.6, "upper_mark_eV": -1.4}, "Pa 5f": {"electrons_per_atom": 1.5, "centre_eV": -1.37, "lower_mark_eV": -2.6, "upper_mark_eV": -0.4}, "O 2p": {"electrons_per_atom": 4.7, "centre_eV": -1.47, "lower_mark_eV": -3.2, "upper_mark_eV": -0.3}}, "states_at_the_fermi_level_per_eV_per_atom": 0.37, "mean_states_per_eV_per_atom_in_ranges_from_the_fermi_level": {"−1.5 to 0 eV": 1.13, "−0.3 to 0 eV": 0.9, "0 to 0.3 eV": 0.19, "0 to 1.5 eV": 0.04}, "shares_at_the_fermi_level_percent": {"O 2p": 81, "Pa 5f": 6, "Pa 6d": 1, "the rest": 12}, "states_at_the_fermi_level_per_eV_per_atom_of_its_element": {"Pa 6d": 0.026, "Pa 5f": 0.13, "O 2p": 0.51}}, "structure": {"cell": {"a": 4.466, "c": 33.426}, "sites": [["Fr", "4e", 0, 0, 0.2923], ["Fr", "4e", 0, 0, 0.4325], ["Pa", "2a", 0, 0, 0], ["Pa", "4e", 0, 0, 0.1338], ["O", "4c", 0, 0.5, 0], ["O", "4e", 0, 0, 0.065], ["O", "4e", 0, 0, 0.1932], ["O", "8g", 0, 0.5, 0.1343]], "relaxed_in": "r²SCAN", "starting_structure": "a guess, made by putting other elements into another crystal's structure, with its cell estimated from like compounds, by learned potentials and a fit to DFT's volumes"}, "ground_state": {"method": "r²SCAN", "program": "our DFT code", "energy_above_hull_meV_per_atom": 6, "magnetic_order": "none"}, "notes_on_the_results": {"notes": ["Within 1.5 eV of the Fermi level the density of states, per eV and atom and averaged over about 0.1 eV, is highest (1.60) at the lower end of that range. Within 1.5 eV of the Fermi level it is lowest (0.000) at the upper end of that range.", "The remaining notes are on the crystal's structure and ground state.", "r²SCAN puts the filled 5f levels of protactinium too high and the empty ones too low, which can close a gap. Such salts are usually insulators, so the real crystal may well have a gap.", "Spin–orbit coupling takes the ground state's density of states at the Fermi level from 0.37 to 0.23 per eV per atom."]}, "run_times": {"this_property": ["Our DFT code, r²SCAN single point with density of states (17 atoms, 8×8×8 k-mesh, 15×15×15 k-mesh for the density of states): 2.3 min on 16 vCPUs (Intel Xeon)."]}}